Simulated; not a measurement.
{"series": "Reactions with Zn(C2H5)2 in the gas: exchange of ligands, by its Zn–C2H5, at a precursor's CH3O", "what_changes": "the precursor, which may be a fragment of one or the product of its earlier exchanges, and may never have been made", "about": "These values are gathered from the members' own records, and the series may have further members that aren't given here. A pair of members is compared in the methods that have both. The methods disagree on it if two put it in opposite orders, each by more than any stated margin, and it's otherwise too close to tell if one is within that margin. Signs are counted likewise. A percentage is null where the mean size is within the margin. Agreement between methods doesn't show that they're right.", "quantities": [{"quantity": "the reaction's enthalpy at 298 K, in kJ/mol", "methods_and_checks": ["Single points in def2-TZVPD in PySCF, on ωB97X-D3(BJ) structures (or in a few cases ωB97X-V's) that the learned potential OrbMol-v2 proposed, with harmonic thermal terms. Each is one reaction of free molecules in the gas, which was listed by rule, and the pair may react faster in another way. Against measurements on small molecules, ωB97M-V missed three of our five marks. Its reaction enthalpies are off by 7 kJ/mol on average (8%) in 27 cases with no transition metal, which passed, and by 20 (24%) in 14 with one, which missed. Its 16 rates of abstraction are off threefold on average, which passed. Its 12 other rates are off twentyfold, and their changes between like cases by 106%, which missed. The worst are its only two of transition metals: Ti(NMe2)4 with NH3 is ten million times too slow, for no known reason, and Fe(CO)4 with H2, which changes spin, 20,000 times too fast. Its 20 activation energies are off by 7 kJ/mol (42%), which missed. In that order CCSD(T), which lacks that Ti case, is off by 6%, 16%, elevenfold, eightfold and 21%. Four more cases have no calculated rate. Nearly all the rates are of silanes and germanes, and none is of Mo, W, Ru, Rh or Ir, nor of an exchange between centres, a silylation, an addition to an oxo or a transfer of O."], "members": [{"member": "Hf(CH3O)4 + Zn(C2H5)2 → Hf(C2H5)(CH3O)3 + Zn(C2H5)(CH3O)", "ωB97M-V": 106.9, "PW6B95-D3(BJ)": 107.7, "PBE0-D3(BJ)": 105.0, "r²SCAN-D4": 103.9}, {"member": "Nb(CH3O)5 + Zn(C2H5)2 → Nb(C2H5)(CH3O)4 + Zn(C2H5)(CH3O)", "ωB97M-V": 67.7, "PW6B95-D3(BJ)": 65.9, "PBE0-D3(BJ)": 66.2, "r²SCAN-D4": 69.6}, {"member": "Si(OCH3)4 + Zn(C2H5)2 → Si(CH2CH3)(OCH3)3 + Zn(C2H5)(CH3O)", "ωB97M-V": 47.9, "PW6B95-D3(BJ)": 47.0, "PBE0-D3(BJ)": 43.4, "r²SCAN-D4": 44.5}, {"member": "Ta(CH3O)5 + Zn(C2H5)2 → Ta(C2H5)(CH3O)4 + Zn(C2H5)(CH3O)", "ωB97M-V": 75.3, "PW6B95-D3(BJ)": 74.3, "PBE0-D3(BJ)": 74.0, "r²SCAN-D4": 75.2}], "agreement": {"margin": 4.0, "all methods": {"on_each_member's_sign": {"agree": 4, "disagree": 0}, "on_each_pair's_order": {"agree": 6, "disagree": 0}}, "PW6B95-D3(BJ) against ωB97M-V": {"on_each_member's_sign": {"agree": 4, "disagree": 0}, "on_each_pair's_order": {"agree": 6, "disagree": 0}, "mean_difference": -0.725, "mean_absolute_difference_as_percent_of_the_mean_size": 1.5, "mean_absolute_difference_in_changes_between_members_as_percent_of_their_mean_size": 4.3}, "PBE0-D3(BJ) against ωB97M-V": {"on_each_member's_sign": {"agree": 4, "disagree": 0}, "on_each_pair's_order": {"agree": 6, "disagree": 0}, "mean_difference": -2.3, "mean_absolute_difference_as_percent_of_the_mean_size": 3.1, "mean_absolute_difference_in_changes_between_members_as_percent_of_their_mean_size": 5.4}, "r²SCAN-D4 against ωB97M-V": {"on_each_member's_sign": {"agree": 4, "disagree": 0}, "on_each_pair's_order": {"agree": 6, "disagree": 0}, "mean_difference": -1.15, "mean_absolute_difference_as_percent_of_the_mean_size": 2.8, "mean_absolute_difference_in_changes_between_members_as_percent_of_their_mean_size": 10.2}}}]}